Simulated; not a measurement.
{"material": "Fm-3m NdSb(100) on F-43m InAs(110)", "family": "metals on semiconductors and insulators", "design": {"substrate": "InAs", "film": "NdSb", "fit": 1}, "method": "One abrupt interface between two stoichiometric slabs in vacuum, at 0 K, with the film strained to the substrate. Indices are on the axes of each space group's standard setting. Each crystal was relaxed beforehand in r²SCAN+rVV10 in VASP. The learned potential PET-MAD ranked its faces and endings, and with D3 chose the arrangement, and but for magnetic metals and some other magnets set the film's thinning and inner displacements and each slab's far face, which DFT holds as they are. r²SCAN+rVV10 in our DFT code (PAW, 480 eV, dipole correction) relaxed up to 6 Å on each side of the interface, and the same atoms of each slab alone, for up to three pairs of endings. The values are those of the pair with the highest work of separation less the cost of its two cuts, which is the potential's less what the bare slabs gain in DFT. Band edges are those of the unstrained bulk crystals in HSE06, plus any spin–orbit shift from r²SCAN in VASP, lined up by the atoms' potentials in each slab's middle, and followed to the interface along any field there.", "check_against_measurements": {"summary": "The barriers were compared with published measurements on 249 pairs, whatever face was measured and with a pair's two barriers related by its measured gap, and were 0.45 eV off for electrons and 0.53 for holes (root mean square), with the largest misses on wide gaps. Their differences between two substrates under one metal beat predicting none, though for electrons only narrowly without the gaps of over 5 eV, but those between two metals on one substrate didn't: they were 0.44 eV off against 0.38, though 70% of those measured at 0.2 eV or more had the right sign. The works were compared with those of 62 pairs, mostly from liquid drops on ceramics or glass and then raised by 28% (the median by which the solid metals' calculated surface energies exceed their liquids' measured surface tensions), and were 0.76 J/m² too high on average, most of all on nitrides, SiC and diamond, and their differences were worse than predicting none (1.04 against 0.54 J/m²). The dipole is unchecked. Where two metals' barriers were calculated to differ by 0.65 eV or more, the measured difference was typically a third of that, so a ranking of metals is the calculation's, and may not hold in real contacts. The 25 electron barriers that were calculated at 0.6 eV or less, with 1.5 eV or more for holes, were 0.5 eV too low on average. About a fifth of the library was added after this comparison: most of its magnets, ordered alloys and semimetals, every crystal of over 24 atoms, and those with Pr, Nd or a noble gas. Eleven electron barriers with those metals, seven of them Cr's, were then 0.77 eV off, or 0.43 without Cr on BN, which was 2.2 eV too low. Three more were stopped unfinished.", "properties": {"electron barrier": {"bar": "missed, with an error in a change of substrate of 0.63 eV, against a bar of 0.40 and 1.31 for predicting no change", "least_change_taken_as_resolved": "0.65 eV"}, "hole barrier": {"bar": "missed, with an error in a change of substrate of 0.80 eV, against a bar of 0.40 and 1.71 for predicting no change", "least_change_taken_as_resolved": "0.8 eV"}}, "failed": {"a barrier's change between two metals on one substrate": "an error of 0.44 eV, against a bar of 0.40 and 0.38 for predicting no change", "work of separation": "an error in a change of 1.04 J/m², against a bar of 0.45 and 0.54 for predicting no change"}}, "known_limit": "Against measurements of liquid metals on crystals with a gap, this method's works of separation did worse than predicting no change. They are those of ideal, clean faces, and can be many times the measured ones, above all on diamond, SiC and nitrides. Our DFT code often warns that a k-mesh, which is shifted off Γ, lacks the crystal's symmetry. For 107 bulk crystals with that warning, the HSE06 gaps were within 0.1 eV of VASP's. Its effect on the slabs is untested.", "warnings": ["The 4f electrons of Nd are held in the core, as for a trivalent atom, by pslibrary's PAW files with an added f projector that was set by agreement with VASP.", "Nothing tests how far the two crystals would react in time, or whether this interface could be grown. Other faces, endings or oxygen contents can give very different values."], "caution": "Some of these results are doubtful; see the notes after them.", "substrate": {"formula": "InAs", "space_group": "F-43m", "lattice_lengths_A": [6.088, 6.088, 6.088], "face": "(110)", "cells_in_the_ending": 1, "outer_planes_before_relaxing": "InAs, InAs at 2.2 Å", "on_the_relaxed_bare_face": "each element's outermost atom lies at a depth of 0.0 Å for As and 0.7 Å for In", "hse06_gap_eV": 0.29, "r2scan_rvv10_gap_without_spin_orbit_coupling_eV": 0.12, "spin_orbit_coupling_included": true, "bare_ionisation_energy_eV": 5.12, "bare_electron_affinity_eV": 4.83}, "film": {"formula": "NdSb", "space_group": "Fm-3m", "lattice_lengths_A": [6.386, 6.386, 6.386], "face": "(100)", "cells_in_the_ending": 1, "outer_planes_before_relaxing": "NdSb, NdSb at 3.2 Å", "on_the_relaxed_bare_face": "each element's outermost atom lies at a depth of 0.0 Å for Sb and 0.2 Å for Nd", "note": "The lattice lengths are the unstrained crystal's, and the bare levels the strained film's.", "bare_work_function_eV": 3.99}, "fit": "4 cells of NdSb(100) on 3 of InAs(110), with [001] along [001], in 78.6 Å² and 98 atoms; the film is strained by +1.1% and −4.7% in the plane and +0.6% along its normal", "values": {"electron_barrier_eV": -0.51, "hole_barrier_eV": 0.8, "work_of_separation_J_per_m2": 0.52, "shortest_distance_across_A": 2.84, "interface_dipole_eV": -0.33}, "standard_errors": {"electron_barrier_eV": 0.51, "hole_barrier_eV": 0.51, "interface_dipole_eV": 0.51}, "definitions": {"electron_barrier_eV": "The substrate's conduction edge less the Fermi level.", "hole_barrier_eV": "The Fermi level less the substrate's valence edge.", "work_of_separation_J_per_m2": "The energy to part the interface into two relaxed slabs, with the film still strained.", "shortest_distance_across_A": "The shortest distance between an atom of the substrate and one of the film.", "interface_dipole_eV": "How far joining raises the film's levels against the substrate's, from where a common vacuum level puts them.", "standard_errors": "Rough allowances for tied endings, a field in a slab, charge in r²SCAN's bands or a semimetal's gap on the k-mesh. They aren't statistical, and leave out the method's own error."}, "search": ["the learned potential PET-MAD, with D3's dispersion, relaxed 32 placings, and has a work of separation of 0.67 J/m² for this one", "InAs ends, before relaxing and in one cell of its face, in InAs, InAs at 2.2 Å", "NdSb ends, before relaxing and in one cell of its face, in NdSb, NdSb at 3.2 Å", "the potential has no spin, and was given La in place of Nd"], "other_endings": [], "bonding": "shortest distance across 2.84 Å (Sb–As, the film's atom first); contacts within 1.17 times their covalent radii and 0.7 Å of both atoms' shortest: Sb–As 1.3 per nm² at 2.84 Å, Sb–In 2.5 per nm² at 2.97 Å, Nd–As 3.8 per nm² at 3.11–3.12 Å, Nd–In 1.3 per nm² at 3.20 Å", "structure": {"cell_A": [[0.0, 6.088, 0.0], [-12.914, 0.0, 0.0], [0.0, 0.0, 48.0]], "symbols": "In As In As In As In As In As In As In As In As In As In As In As In As In As In As In As In As In As In As In As In As In As In As In As In As In As In As In As In As In As In As In As In As In As Nd Sb Nd Sb Nd Sb Nd Sb Nd Sb Nd Sb Nd Sb Nd Sb Nd Sb Nd Sb Nd Sb Nd Sb Nd Sb Nd Sb Nd Sb Nd Sb", "substrate_atoms": 66, "positions_from_the_learned_potential_A": [[-8.61, 0.43, 7.5], [-6.45, 1.72, 6.76], [-6.45, 3.03, 9.08], [-8.6, 4.55, 9.2], [-8.61, 0.02, 11.35], [-6.45, 1.55, 11.29], [-6.46, 3.04, 13.47], [-8.61, 4.57, 13.47], [-4.3, 6.09, 15.62], [-6.46, 1.52, 15.62], [-6.46, 3.04, 17.77], [-4.3, 4.57, 17.77], [-8.61, 0.0, 19.92], [-6.46, 1.52, 19.92], [-6.46, 3.04, 22.08], [-8.61, 4.57, 22.08], [-8.61, 0.09, 24.1], [-6.42, 1.51, 24.22], [-6.46, 3.04, 26.32], [-8.62, 4.54, 26.17], [-8.62, 0.26, 27.96], [-6.53, 1.7, 28.59], [-4.3, 0.43, 7.5], [-2.15, 1.72, 6.76], [-2.14, 3.03, 9.08], [-4.3, 4.55, 9.2], [-4.3, 0.02, 11.35], [-2.15, 1.55, 11.29], [-2.15, 3.04, 13.47], [-4.3, 4.57, 13.47], [-0.0, 6.09, 15.62], [-2.15, 1.52, 15.62], [-2.15, 3.04, 17.77], [-0.0, 4.57, 17.77], [-4.3, 0.0, 19.92], [-2.15, 1.52, 19.92], [-2.15, 3.04, 22.08], [-4.3, 4.57, 22.08], [-4.28, 6.06, 24.24], [-2.16, 1.54, 24.29], [-2.16, 3.01, 26.47], [-4.3, 4.55, 26.48], [-4.53, 0.01, 28.59], [-2.16, 1.38, 28.64], [-12.91, 0.43, 7.5], [-10.76, 1.72, 6.76], [-10.75, 3.03, 9.08], [-12.91, 4.55, 9.2], [-12.91, 0.02, 11.35], [-10.76, 1.55, 11.29], [-10.76, 3.04, 13.47], [0.0, 4.57, 13.47], [-8.61, 6.09, 15.62], [-10.76, 1.52, 15.62], [-10.76, 3.04, 17.77], [-8.61, 4.57, 17.77], [0.0, 0.0, 19.92], [-10.76, 1.52, 19.92], [-10.76, 3.04, 22.08], [0.0, 4.57, 22.08], [-0.03, 6.06, 24.24], [-10.8, 1.51, 24.22], [-10.79, 3.05, 26.32], [-0.02, 4.55, 26.48], [-12.7, 0.02, 28.58], [-10.7, 1.71, 28.58], [-11.85, 6.05, 41.02], [-11.85, 3.0, 41.24], [-11.85, 3.0, 37.86], [-11.85, 6.04, 37.83], [-11.85, 6.04, 34.62], [-11.87, 2.99, 34.53], [-11.76, 2.99, 31.22], [-11.91, 5.99, 31.42], [-5.4, 6.05, 41.02], [-5.4, 3.0, 41.24], [-5.4, 3.0, 37.86], [-5.4, 6.04, 37.83], [-5.39, 6.04, 34.62], [-5.37, 2.99, 34.52], [-5.48, 2.99, 31.21], [-5.32, 6.0, 31.43], [-2.17, 3.0, 41.02], [-2.17, 6.05, 41.24], [-2.17, 6.04, 37.86], [-2.17, 3.0, 37.83], [-2.17, 2.97, 34.59], [-2.17, 6.02, 34.61], [-2.16, 6.02, 31.41], [-2.16, 3.0, 30.82], [-8.62, 3.0, 41.02], [-8.62, 6.05, 41.24], [-8.62, 6.04, 37.86], [-8.63, 3.0, 37.83], [-8.62, 3.05, 34.56], [-8.62, 0.01, 34.58], [-8.61, 0.19, 31.35], [-8.62, 3.26, 31.37]], "relaxed_positions_A": [[-8.61, 0.43, 7.5], [-6.45, 1.72, 6.76], [-6.45, 3.03, 9.08], [-8.6, 4.55, 9.2], [-8.61, 0.02, 11.35], [-6.45, 1.55, 11.29], [-6.46, 3.04, 13.47], [-8.61, 4.57, 13.47], [-4.3, 6.09, 15.62], [-6.46, 1.52, 15.62], [-6.46, 3.04, 17.77], [-4.3, 4.57, 17.77], [-8.61, 0.0, 19.92], [-6.46, 1.52, 19.92], [-6.46, 3.04, 22.08], [-8.61, 4.57, 22.08], [-8.61, 0.1, 24.13], [-6.42, 1.53, 24.22], [-6.5, 3.06, 26.35], [-8.61, 4.61, 26.19], [-8.62, 0.09, 28.25], [-6.54, 1.78, 28.62], [-4.3, 0.43, 7.5], [-2.15, 1.72, 6.76], [-2.14, 3.03, 9.08], [-4.3, 4.55, 9.2], [-4.3, 0.02, 11.35], [-2.15, 1.55, 11.29], [-2.15, 3.04, 13.47], [-4.3, 4.57, 13.47], [0.0, 6.09, 15.62], [-2.15, 1.52, 15.62], [-2.15, 3.04, 17.77], [0.0, 4.57, 17.77], [-4.3, 0.0, 19.92], [-2.15, 1.52, 19.92], [-2.15, 3.04, 22.08], [-4.3, 4.57, 22.08], [-4.28, 6.06, 24.27], [-2.15, 1.54, 24.28], [-2.16, 3.01, 26.5], [-4.31, 4.55, 26.47], [-4.54, 0.12, 28.51], [-2.16, 1.43, 28.68], [-12.91, 0.43, 7.5], [-10.76, 1.72, 6.76], [-10.75, 3.03, 9.08], [-12.91, 4.55, 9.2], [-12.91, 0.02, 11.35], [-10.76, 1.55, 11.29], [-10.76, 3.04, 13.47], [0.0, 4.57, 13.47], [-8.61, 6.09, 15.62], [-10.76, 1.52, 15.62], [-10.76, 3.04, 17.77], [-8.61, 4.57, 17.77], [0.0, 0.0, 19.92], [-10.76, 1.52, 19.92], [-10.76, 3.04, 22.08], [0.0, 4.57, 22.08], [-0.03, 6.06, 24.27], [-10.8, 1.53, 24.21], [-10.73, 3.06, 26.35], [-0.01, 4.55, 26.47], [-12.69, 0.12, 28.51], [-10.68, 1.78, 28.61], [-11.84, 6.01, 40.88], [-11.84, 2.97, 41.09], [-11.84, 2.96, 37.72], [-11.84, 6.0, 37.69], [-11.86, 6.0, 34.54], [-11.85, 2.95, 34.49], [-11.76, 2.95, 31.29], [-11.89, 5.96, 31.36], [-5.39, 6.01, 40.88], [-5.39, 2.97, 41.09], [-5.39, 2.96, 37.72], [-5.39, 6.0, 37.69], [-5.37, 6.0, 34.54], [-5.38, 2.95, 34.49], [-5.47, 2.95, 31.29], [-5.34, 5.96, 31.36], [-2.16, 2.97, 40.88], [-2.16, 6.01, 41.09], [-2.16, 6.0, 37.72], [-2.16, 2.96, 37.69], [-2.16, 2.94, 34.52], [-2.16, 5.99, 34.53], [-2.16, 6.01, 31.42], [-2.16, 2.99, 31.05], [-8.61, 2.97, 40.88], [-8.61, 6.01, 41.09], [-8.62, 6.0, 37.72], [-8.62, 2.96, 37.69], [-8.61, 3.01, 34.51], [-8.61, -0.04, 34.56], [-8.61, 0.16, 31.45], [-8.61, 3.22, 31.35]], "largest_force_eV_per_A": 0.047}, "notes_on_the_results": {"warnings": ["r²SCAN all but closes InAs's gap, so its edges are less sure.", "The Fermi level has reached r²SCAN's own conduction band, whose carriers hold it back, so the barriers are less sure. The edges are read just behind the relaxed atoms.", "A negative barrier's size isn't reliable, since the edges were corrected after the charge had settled, and the k-mesh misses the band's extremum. It means that there is little or no barrier, and that the other is about the gap.", "NdSb has few states at its Fermi level, which its faces, strain or doping can therefore move, and it's calculated without spin–orbit coupling."]}, "run_times": ["structure search with the learned potential PET-MAD and D3 (98 atoms): 141 s on 16 vCPUs (AMD EPYC).", "r²SCAN+rVV10 potentials and edges of a bulk crystal in our DFT code (2 atoms): 4 s on 16 vCPUs (AMD EPYC).", "HSE06 band edges of a bulk crystal in our DFT code (2 atoms): 6 s on 16 vCPUs (AMD EPYC).", "r²SCAN+rVV10 relaxation of a slab in our DFT code, 3 runs (32 to 98 atoms): 69 to 352 s each on 16 vCPUs (AMD EPYC).", "r²SCAN+rVV10 single point of a slab in our DFT code, 2 runs (66 to 98 atoms): 123 to 407 s each on 60 vCPUs (AMD EPYC).", "r²SCAN+rVV10 single point of a slab in our DFT code (32 atoms): 69 s on 16 vCPUs (AMD EPYC)."]}